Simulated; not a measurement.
{"series": "The (111) films of Ag (fcc), with Cl on the upper face", "what_changes": "the thickness", "about": "These values are gathered from the members' own records, and the series may have further members that aren't given here. A pair of members is compared in the methods that have both. The methods disagree on it if two put it in opposite orders, each by more than any stated margin, and it's otherwise too close to tell if one is within that margin. Signs are counted likewise. A percentage is null where the mean size is within the margin. Agreement between methods doesn't show that they're right.", "quantities": [{"quantity": "the ballistic conductance per area along [10-1], in 1/(fΩ m²)", "methods_and_checks": ["Plane-wave DFT in VASP, for perfect, free-standing cuts through the crystal, relaxed in r²SCAN, and scaled to each other method's lattice. The cover has one atom in every 2 repeats of the bare film, or 6.9 per nm². It's perfectly ordered, so it changes the bands but scatters nothing. Its atoms lie 2.9 Å apart, in rows that are 5.0 Å apart and run at 60° to [10-1] and 30° to [1-21]. Sizes are nominal. The ballistic conductance counts the open channels at 300 K, and isn't a resistivity. It hasn't been checked against measurements."], "members": [{"member": "0.71 nm, of Ag6Cl", "note": "Cl atoms this close in their rows probably repel one another, so they bind more weakly than in a sparser cover, and their overlap may be much of the change in conductance.", "r²SCAN": 0.626, "PBEsol": 0.658, "RPBE": 0.616}, {"member": "1.19 nm, of Ag10Cl", "note": "Cl atoms this close in their rows probably repel one another, so they bind more weakly than in a sparser cover, and their overlap may be much of the change in conductance.", "r²SCAN": 0.651, "PBEsol": 0.659, "RPBE": 0.631}], "agreement": {"margin": 0.03, "all methods": {"on_each_member's_sign": {"agree": 2, "disagree": 0}, "on_each_pair's_order": {"agree": 0, "disagree": 0, "too_close_to_tell": 1}}, "PBEsol against r²SCAN": {"on_each_member's_sign": {"agree": 2, "disagree": 0}, "on_each_pair's_order": {"agree": 0, "disagree": 0, "too_close_to_tell": 1}, "mean_difference": 0.02, "mean_absolute_difference_as_percent_of_the_mean_size": 3.1, "mean_absolute_difference_in_changes_between_members_as_percent_of_their_mean_size": null}, "RPBE against r²SCAN": {"on_each_member's_sign": {"agree": 2, "disagree": 0}, "on_each_pair's_order": {"agree": 0, "disagree": 0, "too_close_to_tell": 1}, "mean_difference": -0.015, "mean_absolute_difference_as_percent_of_the_mean_size": 2.3, "mean_absolute_difference_in_changes_between_members_as_percent_of_their_mean_size": null}}}, {"quantity": "the ballistic conductance per area along [1-21], in 1/(fΩ m²)", "methods_and_checks": ["Plane-wave DFT in VASP, for perfect, free-standing cuts through the crystal, relaxed in r²SCAN, and scaled to each other method's lattice. The cover has one atom in every 2 repeats of the bare film, or 6.9 per nm². It's perfectly ordered, so it changes the bands but scatters nothing. Its atoms lie 2.9 Å apart, in rows that are 5.0 Å apart and run at 60° to [10-1] and 30° to [1-21]. Sizes are nominal. The ballistic conductance counts the open channels at 300 K, and isn't a resistivity. It hasn't been checked against measurements."], "members": [{"member": "0.71 nm, of Ag6Cl", "note": "Cl atoms this close in their rows probably repel one another, so they bind more weakly than in a sparser cover, and their overlap may be much of the change in conductance.", "r²SCAN": 0.778, "PBEsol": 0.831, "RPBE": 0.768}, {"member": "1.19 nm, of Ag10Cl", "note": "Cl atoms this close in their rows probably repel one another, so they bind more weakly than in a sparser cover, and their overlap may be much of the change in conductance.", "r²SCAN": 0.737, "PBEsol": 0.767, "RPBE": 0.719}], "agreement": {"margin": 0.03, "all methods": {"on_each_member's_sign": {"agree": 2, "disagree": 0}, "on_each_pair's_order": {"agree": 1, "disagree": 0}}, "PBEsol against r²SCAN": {"on_each_member's_sign": {"agree": 2, "disagree": 0}, "on_each_pair's_order": {"agree": 1, "disagree": 0}, "mean_difference": 0.0415, "mean_absolute_difference_as_percent_of_the_mean_size": 5.5, "mean_absolute_difference_in_changes_between_members_as_percent_of_their_mean_size": 56.1}, "RPBE against r²SCAN": {"on_each_member's_sign": {"agree": 2, "disagree": 0}, "on_each_pair's_order": {"agree": 1, "disagree": 0}, "mean_difference": -0.014, "mean_absolute_difference_as_percent_of_the_mean_size": 1.8, "mean_absolute_difference_in_changes_between_members_as_percent_of_their_mean_size": 19.5}}}, {"quantity": "the adsorption energy over half a molecule, in eV", "methods_and_checks": ["Plane-wave DFT in VASP, for perfect, free-standing cuts through the crystal, relaxed in r²SCAN, and scaled to each other method's lattice. The cover has one atom in every 2 repeats of the bare film, or 6.9 per nm². It's perfectly ordered, so it changes the bands but scatters nothing. Its atoms lie 2.9 Å apart, in rows that are 5.0 Å apart and run at 60° to [10-1] and 30° to [1-21]. Sizes are nominal. The ballistic conductance counts the open channels at 300 K, and isn't a resistivity. It hasn't been checked against measurements."], "members": [{"member": "0.71 nm, of Ag6Cl", "note": "Cl atoms this close in their rows probably repel one another, so they bind more weakly than in a sparser cover, and their overlap may be much of the change in conductance.", "r²SCAN": -1.24, "PBEsol": -1.08, "RPBE": -0.8}, {"member": "1.19 nm, of Ag10Cl", "note": "Cl atoms this close in their rows probably repel one another, so they bind more weakly than in a sparser cover, and their overlap may be much of the change in conductance.", "r²SCAN": -1.24, "PBEsol": -1.08, "RPBE": -0.8}], "agreement": {"margin": 0.03, "all methods": {"on_each_member's_sign": {"agree": 2, "disagree": 0}, "on_each_pair's_order": {"agree": 0, "disagree": 0, "too_close_to_tell": 1}}, "PBEsol against r²SCAN": {"on_each_member's_sign": {"agree": 2, "disagree": 0}, "on_each_pair's_order": {"agree": 0, "disagree": 0, "too_close_to_tell": 1}, "mean_difference": 0.16, "mean_absolute_difference_as_percent_of_the_mean_size": 12.9, "mean_absolute_difference_in_changes_between_members_as_percent_of_their_mean_size": null}, "RPBE against r²SCAN": {"on_each_member's_sign": {"agree": 2, "disagree": 0}, "on_each_pair's_order": {"agree": 0, "disagree": 0, "too_close_to_tell": 1}, "mean_difference": 0.44, "mean_absolute_difference_as_percent_of_the_mean_size": 35.5, "mean_absolute_difference_in_changes_between_members_as_percent_of_their_mean_size": null}}}]}